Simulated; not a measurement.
{"series": "Thermal ALD from Ir(EtCp)(cod) and O3", "what_changes": "the film or its face", "about": "These values are gathered from the members' own records, and the series may have further members that aren't given here. A pair of members is compared in the methods that have both. The methods disagree on it if two put it in opposite orders, each by more than any stated margin, and it's otherwise too close to tell if one is within that margin. Signs are counted likewise. A percentage is null where the mean size is within the margin. Agreement between methods doesn't show that they're right.", "quantities": [{"quantity": "the lowest temperature at which the film grows, limited or not, in K", "methods_and_checks": ["Our own mean-field simulations of thermal ALD on one face of the film, every 25 °C from 50 to 650 °C, with rate constants from plane-wave DFT: rev-vdW-DF2's structures and vibrations, and each functional's single points. Doses are 10 Pa of the precursor for 2 s and 100 Pa of each co-reactant for 10 s. optB88-vdW is close kin to rev-vdW-DF2, and RPBE has no dispersion, which can give a molecule a false barrier to landing. The model has only the film's own surface and buries free carbon only where a quantity says so, so it can miss the decomposition that ends a real window. It assumes that by-products never return, so that an uphill cycle can run, that a dose of Si or B limits itself, and that just one layer of a compound film can react in a cycle, and mixes freely. It also assumes that H and a co-reactant's own species don't crowd the precursor's, though in DFT's layers they do. Many windows rest on that, so a note gives rev-vdW-DF2's value with shared crowding where it differs. Each cycle has its own list of steps, whose choice can change a carbon-bearing precursor's growth hundreds of times, and decide whether there is any. A full layer can jam, since a step's products need their whole size in it, which can give a false lack of growth. Growth can be very sensitive to those sizes: making one residue 7% smaller cut one cycle's a hundredfold, and giving fragments that differ only in H their own sizes, in place of one, moved some onsets by over 200 K, in several functionals alike. Growth counts as the film's where it's near its composition, the precursor doesn't go on depositing with its residues, and no one foreign solid stays favoured, with over one atom a nm² of its foreign elements on the face, through all the doses (in unlimited growth, the precursor's) of the last cycle, or of most of the last ones where they swing. One usually is after some dose, so a real film may be impure. Growth doesn't count as self-limited where a longer dose of the precursor, or of a co-reactant with Al or Zn, was found to raise the deposit steeply, to several layers. All four functionals put every checked deposition from a halide, a carbonyl or RuO4 too far uphill, by about half of its enthalpy's mean size, so a lack of growth, or etching, may be false even where they agree. This model missed our pass mark against published processes (70% of each outcome right, and temperatures within 50 K, better than guessing their median and 75% in order). So did an earlier version, whose cases guided its changes. It ran at its own doses, on flat faces, and is fitted to no case, but wasn't built blind to any. Growth counted, self-limited or not, at any temperature that the paper tried, unless one foreign solid stayed favoured. The figures are rev-vdW-DF2's. Its new cases are too few for a pass. Of 6 processes that grew the metal, it grew it in 3, but all of those are just old cases with one more dose. In 6 that grew an oxide or a nitride, it grew no metal, but nothing else either. For 7 precursors, its temperatures of decomposition were a mean 219 K from the published ones (42% of the absolute temperature; +162 K with its sign), or 120 K (23%; +40 K) if their carbon can become graphite, against 85 K for guessing their median. Many of the published ones are only upper bounds, and one is disputed. On the old cases, which are no test of the changes, it grew the metal in 19 of the 24 that did (RPBE in 4, and rev-vdW-DF2 in 2 if every adsorbate crowds every other), and wrongly in 3 of the 11 that didn't. It was off by 78 K (16%; +58 K) in 18 lowest reported temperatures of growth, against 47 K for guessing, and by 267 K (50%; +255 K) in 8 of decomposition, or 126 K (24%; +37 K) with graphite, against 86 K. Temperatures outside 50 to 650 °C count as those ends, and without graphite 9 of the 15 precursors didn't decompose below 650 °C. Most of the processes that grew the metal burn the ligands of Ru, Rh or Ir, and none confirms the model's growth from a chloride, or of a silicide or an aluminide. The model also missed our pass mark on published processes for Co, Cu, Ni, Pt, W and four nitrides, with no silicide or aluminide among them. They were listed beforehand, but the model was then changed after runs on closely related cycles, and a few weren't calculated. In rev-vdW-DF2 it grew the metal in 13 of 15 that did (7 if every adsorbate crowds every other, and 4 in RPBE), though two of those were only a Cu precursor's own decomposition. The count stayed at 13 until more of nitrogen's steps were added, which made it 14, but that came after these results had been seen, so the gain is no test. It grew the metal in just 2 of 12 more that had been set aside as poorer tests. It grew a conducting nitride in 2 of 10 that did, and only from 450 °C. Of 28 that gave an oxide, another nitride or nothing, it wrongly grew the conductor in 11 (4 with that crowding), and nothing in 14. With O₂ or O₃ as the only co-reactant, all 12 processes of Co, Cu, Ni and W really gave oxides, but it gave the metal in 7. It was off by a mean 122 K (23% of the absolute temperature; +89 K with its sign) in 11 lowest reported temperatures of growth, most of all on the nitrides, against 79 K for guessing their median. In 11 temperatures of decomposition, many only bounds and none on Cu or Ni, it was off by 264 K (51%; +264 K), or 135 K (26%; +84 K) with graphite, against 66 K. Those figures count as 650 °C the 2 that didn't grow below that, and the 7 that didn't decompose (1 with graphite)."], "members": [{"member": "Ir(100)", "note": "None up to 923 K in RPBE. With shared crowding, none. At 300 °C rev-vdW-DF2 favours solid C after Ir(EtCp)(cod), by 0.56 eV an atom; and IrO2 after O3, by 0.43 eV an atom. The model keeps such atoms on top, for another dose to remove, so a real film may be less pure, or that solid. The precursor's carbon has no sink in the model's main runs, so any that stays shuts the face, and limits the growth by assumption. A lack of deposition by the precursor alone, or a window's upper end, is therefore no sign that it's stable. In the other limit, if its carbon can also become graphite with no barrier, which may be too easy, the precursor alone first goes on depositing at 325 °C in rev-vdW-DF2. Only bare C atoms and chains become graphite, so any other fragments can jam the face, and delay that by over 100 K. IrO2 or IrO3 leaves as fast as its vapour pressure in the model allows at 325 to 650 °C in rev-vdW-DF2; 500 to 650 °C in r²SCAN+rVV10; 350 to 650 °C in optB88-vdW. That rate is an upper bound, and the pressure can be several powers of ten off, so any etching, onset or end of growth there is unsure. Up to 400 °C the film is etched as IrO3 in only some functionals (375 to 400 °C in rev-vdW-DF2; 400 °C in optB88-vdW; 50 to 400 °C in RPBE), so that may be their error. At 50 °C that gas's vapour pressure is about 1e-21 Pa in rev-vdW-DF2, 1e-30 Pa in r²SCAN+rVV10, 1e-22 Pa in optB88-vdW and 1e2 Pa in RPBE.", "rev-vdW-DF2": 498.0, "r²SCAN+rVV10": 548.0, "optB88-vdW": 523.0}, {"member": "Ir(111)", "note": "None up to 923 K in RPBE. With shared crowding, none. At 350 °C rev-vdW-DF2 favours solid C after Ir(EtCp)(cod), by 0.70 eV an atom; and IrO2 after O3, by 0.95 eV an atom. The model keeps such atoms on top, for another dose to remove, so a real film may be less pure, or that solid. The precursor's carbon has no sink in the model's main runs, so any that stays shuts the face, and limits the growth by assumption. A lack of deposition by the precursor alone, or a window's upper end, is therefore no sign that it's stable. In the other limit, if its carbon can also become graphite with no barrier, which may be too easy, the precursor alone first goes on depositing at 350 °C in rev-vdW-DF2. Only bare C atoms and chains become graphite, so any other fragments can jam the face, and delay that by over 100 K. IrO2 or IrO3 leaves as fast as its vapour pressure in the model allows at 325 to 350 and 425 to 650 °C in rev-vdW-DF2; 500 to 650 °C in r²SCAN+rVV10; 325 to 650 °C in optB88-vdW. That rate is an upper bound, and the pressure can be several powers of ten off, so any etching, onset or end of growth there is unsure. Up to 400 °C the film is etched as IrO3 in only some functionals (400 °C in rev-vdW-DF2; 400 °C in optB88-vdW; 50 to 400 °C in RPBE), so that may be their error. At 50 °C that gas's vapour pressure is about 1e-21 Pa in rev-vdW-DF2, 1e-30 Pa in r²SCAN+rVV10, 1e-22 Pa in optB88-vdW and 1e2 Pa in RPBE. Near or below the simulated amounts of O*, DFT's layers rebuild the face or react, so their saturation is unsure, and a real face may go on reacting.", "rev-vdW-DF2": 573.0, "r²SCAN+rVV10": 623.0, "optB88-vdW": 573.0}, {"member": "Ir(211)", "note": "None up to 923 K in RPBE. With shared crowding, none. At 375 °C rev-vdW-DF2 favours solid C after Ir(EtCp)(cod), by 0.73 eV an atom; and IrO2 after O3, by 0.92 eV an atom. The model keeps such atoms on top, for another dose to remove, so a real film may be less pure, or that solid. In the model all sites are alike, and each fragment and top has the best place that was found, so on this face every site can act as the step's edge, and the terraces have no paths of their own. As the precursor lands, a ligand already lets go of much of its hold on the metal, so its binding includes that, and its first barriers aren't those of the whole molecule. Whether a search finds such a form is partly chance, and can make similar precursors' binding differ by over 2 eV. The precursor's carbon has no sink in the model's main runs, so any that stays shuts the face, and limits the growth by assumption. A lack of deposition by the precursor alone, or a window's upper end, is therefore no sign that it's stable. In the other limit, if its carbon can also become graphite with no barrier, which may be too easy, the precursor alone first goes on depositing at 375 °C in rev-vdW-DF2. Only bare C atoms and chains become graphite, so any other fragments can jam the face, and delay that by over 100 K. IrO2 or IrO3 leaves as fast as its vapour pressure in the model allows at 325 and 400 to 650 °C in rev-vdW-DF2; 500 to 650 °C in r²SCAN+rVV10; 325 to 350 and 400 to 650 °C in optB88-vdW; 75 °C in RPBE. That rate is an upper bound, and the pressure can be several powers of ten off, so any etching, onset or end of growth there is unsure. At 150 and 375 °C in r²SCAN+rVV10; 225 °C in optB88-vdW the cycles don't settle, but swing, and their mean is given. Such swings need the model's uniform layer, and may not be real. Up to 400 °C the film is etched as IrO3 in only some functionals (400 °C in rev-vdW-DF2; 400 °C in optB88-vdW; 50 to 400 °C in RPBE), so that may be their error. At 50 °C that gas's vapour pressure is about 1e-21 Pa in rev-vdW-DF2, 1e-30 Pa in r²SCAN+rVV10, 1e-22 Pa in optB88-vdW and 1e2 Pa in RPBE. In rev-vdW-DF2 at 50 to 75, 125 and 175 to 475 °C the cycles leave over 1.5 units of adsorbed oxide on each nm². It's crowded by its footprint, a rough rule on which the growth can depend strongly. Near or below the simulated amounts of O*, DFT's layers rebuild the face or react, so their saturation is unsure, and a real face may go on reacting.", "rev-vdW-DF2": 623.0, "r²SCAN+rVV10": 648.0, "optB88-vdW": 623.0}], "agreement": {"margin": 25.0, "all methods": {"on_each_member's_sign": {"agree": 3, "disagree": 0}, "on_each_pair's_order": {"agree": 2, "disagree": 0, "too_close_to_tell": 1}}, "r²SCAN+rVV10 against rev-vdW-DF2": {"on_each_member's_sign": {"agree": 3, "disagree": 0}, "on_each_pair's_order": {"agree": 2, "disagree": 0, "too_close_to_tell": 1}, "mean_difference": 41.7, "mean_absolute_difference_as_percent_of_the_mean_size": 7.4, "mean_absolute_difference_in_changes_between_members_as_percent_of_their_mean_size": 20.0}, "optB88-vdW against rev-vdW-DF2": {"on_each_member's_sign": {"agree": 3, "disagree": 0}, "on_each_pair's_order": {"agree": 3, "disagree": 0}, "mean_difference": 8.33, "mean_absolute_difference_as_percent_of_the_mean_size": 1.5, "mean_absolute_difference_in_changes_between_members_as_percent_of_their_mean_size": 20.0}}}, {"quantity": "the lowest temperature at which one dose of the precursor by itself leaves a C atom a nm² in broken ligands, in K", "methods_and_checks": ["Our own mean-field simulations of thermal ALD on one face of the film, every 25 °C from 50 to 650 °C, with rate constants from plane-wave DFT: rev-vdW-DF2's structures and vibrations, and each functional's single points. Doses are 10 Pa of the precursor for 2 s and 100 Pa of each co-reactant for 10 s. optB88-vdW is close kin to rev-vdW-DF2, and RPBE has no dispersion, which can give a molecule a false barrier to landing. The model has only the film's own surface and buries free carbon only where a quantity says so, so it can miss the decomposition that ends a real window. It assumes that by-products never return, so that an uphill cycle can run, that a dose of Si or B limits itself, and that just one layer of a compound film can react in a cycle, and mixes freely. It also assumes that H and a co-reactant's own species don't crowd the precursor's, though in DFT's layers they do. Many windows rest on that, so a note gives rev-vdW-DF2's value with shared crowding where it differs. Each cycle has its own list of steps, whose choice can change a carbon-bearing precursor's growth hundreds of times, and decide whether there is any. A full layer can jam, since a step's products need their whole size in it, which can give a false lack of growth. Growth can be very sensitive to those sizes: making one residue 7% smaller cut one cycle's a hundredfold, and giving fragments that differ only in H their own sizes, in place of one, moved some onsets by over 200 K, in several functionals alike. Growth counts as the film's where it's near its composition, the precursor doesn't go on depositing with its residues, and no one foreign solid stays favoured, with over one atom a nm² of its foreign elements on the face, through all the doses (in unlimited growth, the precursor's) of the last cycle, or of most of the last ones where they swing. One usually is after some dose, so a real film may be impure. Growth doesn't count as self-limited where a longer dose of the precursor, or of a co-reactant with Al or Zn, was found to raise the deposit steeply, to several layers. All four functionals put every checked deposition from a halide, a carbonyl or RuO4 too far uphill, by about half of its enthalpy's mean size, so a lack of growth, or etching, may be false even where they agree. This model missed our pass mark against published processes (70% of each outcome right, and temperatures within 50 K, better than guessing their median and 75% in order). So did an earlier version, whose cases guided its changes. It ran at its own doses, on flat faces, and is fitted to no case, but wasn't built blind to any. Growth counted, self-limited or not, at any temperature that the paper tried, unless one foreign solid stayed favoured. The figures are rev-vdW-DF2's. Its new cases are too few for a pass. Of 6 processes that grew the metal, it grew it in 3, but all of those are just old cases with one more dose. In 6 that grew an oxide or a nitride, it grew no metal, but nothing else either. For 7 precursors, its temperatures of decomposition were a mean 219 K from the published ones (42% of the absolute temperature; +162 K with its sign), or 120 K (23%; +40 K) if their carbon can become graphite, against 85 K for guessing their median. Many of the published ones are only upper bounds, and one is disputed. On the old cases, which are no test of the changes, it grew the metal in 19 of the 24 that did (RPBE in 4, and rev-vdW-DF2 in 2 if every adsorbate crowds every other), and wrongly in 3 of the 11 that didn't. It was off by 78 K (16%; +58 K) in 18 lowest reported temperatures of growth, against 47 K for guessing, and by 267 K (50%; +255 K) in 8 of decomposition, or 126 K (24%; +37 K) with graphite, against 86 K. Temperatures outside 50 to 650 °C count as those ends, and without graphite 9 of the 15 precursors didn't decompose below 650 °C. Most of the processes that grew the metal burn the ligands of Ru, Rh or Ir, and none confirms the model's growth from a chloride, or of a silicide or an aluminide. The model also missed our pass mark on published processes for Co, Cu, Ni, Pt, W and four nitrides, with no silicide or aluminide among them. They were listed beforehand, but the model was then changed after runs on closely related cycles, and a few weren't calculated. In rev-vdW-DF2 it grew the metal in 13 of 15 that did (7 if every adsorbate crowds every other, and 4 in RPBE), though two of those were only a Cu precursor's own decomposition. The count stayed at 13 until more of nitrogen's steps were added, which made it 14, but that came after these results had been seen, so the gain is no test. It grew the metal in just 2 of 12 more that had been set aside as poorer tests. It grew a conducting nitride in 2 of 10 that did, and only from 450 °C. Of 28 that gave an oxide, another nitride or nothing, it wrongly grew the conductor in 11 (4 with that crowding), and nothing in 14. With O₂ or O₃ as the only co-reactant, all 12 processes of Co, Cu, Ni and W really gave oxides, but it gave the metal in 7. It was off by a mean 122 K (23% of the absolute temperature; +89 K with its sign) in 11 lowest reported temperatures of growth, most of all on the nitrides, against 79 K for guessing their median. In 11 temperatures of decomposition, many only bounds and none on Cu or Ni, it was off by 264 K (51%; +264 K), or 135 K (26%; +84 K) with graphite, against 66 K. Those figures count as 650 °C the 2 that didn't grow below that, and the 7 that didn't decompose (1 with graphite)."], "members": [{"member": "Ir(100)", "note": "None up to 923 K in RPBE. Perhaps lower in rev-vdW-DF2, r²SCAN+rVV10 and optB88-vdW. The precursor's carbon has no sink in the model's main runs, so any that stays shuts the face, and limits the growth by assumption. A lack of deposition by the precursor alone, or a window's upper end, is therefore no sign that it's stable. In the other limit, if its carbon can also become graphite with no barrier, which may be too easy, the precursor alone first goes on depositing at 325 °C in rev-vdW-DF2. Only bare C atoms and chains become graphite, so any other fragments can jam the face, and delay that by over 100 K.", "rev-vdW-DF2": 323.0, "r²SCAN+rVV10": 323.0, "optB88-vdW": 323.0}, {"member": "Ir(111)", "note": "None up to 923 K in RPBE. Perhaps lower in rev-vdW-DF2, r²SCAN+rVV10 and optB88-vdW. The precursor's carbon has no sink in the model's main runs, so any that stays shuts the face, and limits the growth by assumption. A lack of deposition by the precursor alone, or a window's upper end, is therefore no sign that it's stable. In the other limit, if its carbon can also become graphite with no barrier, which may be too easy, the precursor alone first goes on depositing at 350 °C in rev-vdW-DF2. Only bare C atoms and chains become graphite, so any other fragments can jam the face, and delay that by over 100 K.", "rev-vdW-DF2": 323.0, "r²SCAN+rVV10": 323.0, "optB88-vdW": 323.0}, {"member": "Ir(211)", "note": "Perhaps lower in rev-vdW-DF2, r²SCAN+rVV10, optB88-vdW and RPBE. In the model all sites are alike, and each fragment and top has the best place that was found, so on this face every site can act as the step's edge, and the terraces have no paths of their own. As the precursor lands, a ligand already lets go of much of its hold on the metal, so its binding includes that, and its first barriers aren't those of the whole molecule. Whether a search finds such a form is partly chance, and can make similar precursors' binding differ by over 2 eV. The precursor's carbon has no sink in the model's main runs, so any that stays shuts the face, and limits the growth by assumption. A lack of deposition by the precursor alone, or a window's upper end, is therefore no sign that it's stable. In the other limit, if its carbon can also become graphite with no barrier, which may be too easy, the precursor alone first goes on depositing at 375 °C in rev-vdW-DF2. Only bare C atoms and chains become graphite, so any other fragments can jam the face, and delay that by over 100 K.", "rev-vdW-DF2": 323.0, "r²SCAN+rVV10": 323.0, "optB88-vdW": 323.0, "RPBE": 323.0}], "agreement": {"margin": 25.0, "all methods but RPBE": {"on_each_member's_sign": {"agree": 3, "disagree": 0}, "on_each_pair's_order": {"agree": 0, "disagree": 0, "too_close_to_tell": 3}}, "all methods": {"on_each_member's_sign": {"agree": 3, "disagree": 0}, "on_each_pair's_order": {"agree": 0, "disagree": 0, "too_close_to_tell": 3}}, "r²SCAN+rVV10 against rev-vdW-DF2": {"on_each_member's_sign": {"agree": 3, "disagree": 0}, "on_each_pair's_order": {"agree": 0, "disagree": 0, "too_close_to_tell": 3}, "mean_difference": 0.0, "mean_absolute_difference_as_percent_of_the_mean_size": 0.0, "mean_absolute_difference_in_changes_between_members_as_percent_of_their_mean_size": null}, "optB88-vdW against rev-vdW-DF2": {"on_each_member's_sign": {"agree": 3, "disagree": 0}, "on_each_pair's_order": {"agree": 0, "disagree": 0, "too_close_to_tell": 3}, "mean_difference": 0.0, "mean_absolute_difference_as_percent_of_the_mean_size": 0.0, "mean_absolute_difference_in_changes_between_members_as_percent_of_their_mean_size": null}}}, {"quantity": "the lowest temperature at which the precursor by itself goes on depositing if its carbon can also become graphite with no barrier, in K", "methods_and_checks": ["Our own mean-field simulations of thermal ALD on one face of the film, every 25 °C from 50 to 650 °C, with rate constants from plane-wave DFT: rev-vdW-DF2's structures and vibrations, and each functional's single points. Doses are 10 Pa of the precursor for 2 s and 100 Pa of each co-reactant for 10 s. optB88-vdW is close kin to rev-vdW-DF2, and RPBE has no dispersion, which can give a molecule a false barrier to landing. The model has only the film's own surface and buries free carbon only where a quantity says so, so it can miss the decomposition that ends a real window. It assumes that by-products never return, so that an uphill cycle can run, that a dose of Si or B limits itself, and that just one layer of a compound film can react in a cycle, and mixes freely. It also assumes that H and a co-reactant's own species don't crowd the precursor's, though in DFT's layers they do. Many windows rest on that, so a note gives rev-vdW-DF2's value with shared crowding where it differs. Each cycle has its own list of steps, whose choice can change a carbon-bearing precursor's growth hundreds of times, and decide whether there is any. A full layer can jam, since a step's products need their whole size in it, which can give a false lack of growth. Growth can be very sensitive to those sizes: making one residue 7% smaller cut one cycle's a hundredfold, and giving fragments that differ only in H their own sizes, in place of one, moved some onsets by over 200 K, in several functionals alike. Growth counts as the film's where it's near its composition, the precursor doesn't go on depositing with its residues, and no one foreign solid stays favoured, with over one atom a nm² of its foreign elements on the face, through all the doses (in unlimited growth, the precursor's) of the last cycle, or of most of the last ones where they swing. One usually is after some dose, so a real film may be impure. Growth doesn't count as self-limited where a longer dose of the precursor, or of a co-reactant with Al or Zn, was found to raise the deposit steeply, to several layers. All four functionals put every checked deposition from a halide, a carbonyl or RuO4 too far uphill, by about half of its enthalpy's mean size, so a lack of growth, or etching, may be false even where they agree. This model missed our pass mark against published processes (70% of each outcome right, and temperatures within 50 K, better than guessing their median and 75% in order). So did an earlier version, whose cases guided its changes. It ran at its own doses, on flat faces, and is fitted to no case, but wasn't built blind to any. Growth counted, self-limited or not, at any temperature that the paper tried, unless one foreign solid stayed favoured. The figures are rev-vdW-DF2's. Its new cases are too few for a pass. Of 6 processes that grew the metal, it grew it in 3, but all of those are just old cases with one more dose. In 6 that grew an oxide or a nitride, it grew no metal, but nothing else either. For 7 precursors, its temperatures of decomposition were a mean 219 K from the published ones (42% of the absolute temperature; +162 K with its sign), or 120 K (23%; +40 K) if their carbon can become graphite, against 85 K for guessing their median. Many of the published ones are only upper bounds, and one is disputed. On the old cases, which are no test of the changes, it grew the metal in 19 of the 24 that did (RPBE in 4, and rev-vdW-DF2 in 2 if every adsorbate crowds every other), and wrongly in 3 of the 11 that didn't. It was off by 78 K (16%; +58 K) in 18 lowest reported temperatures of growth, against 47 K for guessing, and by 267 K (50%; +255 K) in 8 of decomposition, or 126 K (24%; +37 K) with graphite, against 86 K. Temperatures outside 50 to 650 °C count as those ends, and without graphite 9 of the 15 precursors didn't decompose below 650 °C. Most of the processes that grew the metal burn the ligands of Ru, Rh or Ir, and none confirms the model's growth from a chloride, or of a silicide or an aluminide. The model also missed our pass mark on published processes for Co, Cu, Ni, Pt, W and four nitrides, with no silicide or aluminide among them. They were listed beforehand, but the model was then changed after runs on closely related cycles, and a few weren't calculated. In rev-vdW-DF2 it grew the metal in 13 of 15 that did (7 if every adsorbate crowds every other, and 4 in RPBE), though two of those were only a Cu precursor's own decomposition. The count stayed at 13 until more of nitrogen's steps were added, which made it 14, but that came after these results had been seen, so the gain is no test. It grew the metal in just 2 of 12 more that had been set aside as poorer tests. It grew a conducting nitride in 2 of 10 that did, and only from 450 °C. Of 28 that gave an oxide, another nitride or nothing, it wrongly grew the conductor in 11 (4 with that crowding), and nothing in 14. With O₂ or O₃ as the only co-reactant, all 12 processes of Co, Cu, Ni and W really gave oxides, but it gave the metal in 7. It was off by a mean 122 K (23% of the absolute temperature; +89 K with its sign) in 11 lowest reported temperatures of growth, most of all on the nitrides, against 79 K for guessing their median. In 11 temperatures of decomposition, many only bounds and none on Cu or Ni, it was off by 264 K (51%; +264 K), or 135 K (26%; +84 K) with graphite, against 66 K. Those figures count as 650 °C the 2 that didn't grow below that, and the 7 that didn't decompose (1 with graphite)."], "members": [{"member": "Ir(100)", "note": "No temperature can be given in RPBE. With shared crowding, 573 K. The precursor's carbon has no sink in the model's main runs, so any that stays shuts the face, and limits the growth by assumption. A lack of deposition by the precursor alone, or a window's upper end, is therefore no sign that it's stable. In the other limit, if its carbon can also become graphite with no barrier, which may be too easy, the precursor alone first goes on depositing at 325 °C in rev-vdW-DF2. Only bare C atoms and chains become graphite, so any other fragments can jam the face, and delay that by over 100 K.", "rev-vdW-DF2": 598.0, "r²SCAN+rVV10": 623.0, "optB88-vdW": 598.0}, {"member": "Ir(111)", "note": "No temperature can be given in RPBE. The precursor's carbon has no sink in the model's main runs, so any that stays shuts the face, and limits the growth by assumption. A lack of deposition by the precursor alone, or a window's upper end, is therefore no sign that it's stable. In the other limit, if its carbon can also become graphite with no barrier, which may be too easy, the precursor alone first goes on depositing at 350 °C in rev-vdW-DF2. Only bare C atoms and chains become graphite, so any other fragments can jam the face, and delay that by over 100 K.", "rev-vdW-DF2": 623.0, "r²SCAN+rVV10": 698.0, "optB88-vdW": 623.0}, {"member": "Ir(211)", "note": "In the model all sites are alike, and each fragment and top has the best place that was found, so on this face every site can act as the step's edge, and the terraces have no paths of their own. As the precursor lands, a ligand already lets go of much of its hold on the metal, so its binding includes that, and its first barriers aren't those of the whole molecule. Whether a search finds such a form is partly chance, and can make similar precursors' binding differ by over 2 eV. The precursor's carbon has no sink in the model's main runs, so any that stays shuts the face, and limits the growth by assumption. A lack of deposition by the precursor alone, or a window's upper end, is therefore no sign that it's stable. In the other limit, if its carbon can also become graphite with no barrier, which may be too easy, the precursor alone first goes on depositing at 375 °C in rev-vdW-DF2. Only bare C atoms and chains become graphite, so any other fragments can jam the face, and delay that by over 100 K.", "rev-vdW-DF2": 648.0, "r²SCAN+rVV10": 673.0, "optB88-vdW": 673.0, "RPBE": 673.0}], "agreement": {"margin": 25.0, "all methods but RPBE": {"on_each_member's_sign": {"agree": 3, "disagree": 0}, "on_each_pair's_order": {"agree": 1, "disagree": 0, "too_close_to_tell": 2}}, "all methods": {"on_each_member's_sign": {"agree": 3, "disagree": 0}, "on_each_pair's_order": {"agree": 1, "disagree": 0, "too_close_to_tell": 2}}, "r²SCAN+rVV10 against rev-vdW-DF2": {"on_each_member's_sign": {"agree": 3, "disagree": 0}, "on_each_pair's_order": {"agree": 1, "disagree": 0, "too_close_to_tell": 2}, "mean_difference": 41.7, "mean_absolute_difference_as_percent_of_the_mean_size": 6.7, "mean_absolute_difference_in_changes_between_members_as_percent_of_their_mean_size": 100.0}, "optB88-vdW against rev-vdW-DF2": {"on_each_member's_sign": {"agree": 3, "disagree": 0}, "on_each_pair's_order": {"agree": 1, "disagree": 0, "too_close_to_tell": 2}, "mean_difference": 8.33, "mean_absolute_difference_as_percent_of_the_mean_size": 1.3, "mean_absolute_difference_in_changes_between_members_as_percent_of_their_mean_size": 50.0}}}, {"quantity": "the width of the film's window of self-limited growth up to 400 °C, in K (25 for each temperature in it)", "methods_and_checks": ["Our own mean-field simulations of thermal ALD on one face of the film, every 25 °C from 50 to 650 °C, with rate constants from plane-wave DFT: rev-vdW-DF2's structures and vibrations, and each functional's single points. Doses are 10 Pa of the precursor for 2 s and 100 Pa of each co-reactant for 10 s. optB88-vdW is close kin to rev-vdW-DF2, and RPBE has no dispersion, which can give a molecule a false barrier to landing. The model has only the film's own surface and buries free carbon only where a quantity says so, so it can miss the decomposition that ends a real window. It assumes that by-products never return, so that an uphill cycle can run, that a dose of Si or B limits itself, and that just one layer of a compound film can react in a cycle, and mixes freely. It also assumes that H and a co-reactant's own species don't crowd the precursor's, though in DFT's layers they do. Many windows rest on that, so a note gives rev-vdW-DF2's value with shared crowding where it differs. Each cycle has its own list of steps, whose choice can change a carbon-bearing precursor's growth hundreds of times, and decide whether there is any. A full layer can jam, since a step's products need their whole size in it, which can give a false lack of growth. Growth can be very sensitive to those sizes: making one residue 7% smaller cut one cycle's a hundredfold, and giving fragments that differ only in H their own sizes, in place of one, moved some onsets by over 200 K, in several functionals alike. Growth counts as the film's where it's near its composition, the precursor doesn't go on depositing with its residues, and no one foreign solid stays favoured, with over one atom a nm² of its foreign elements on the face, through all the doses (in unlimited growth, the precursor's) of the last cycle, or of most of the last ones where they swing. One usually is after some dose, so a real film may be impure. Growth doesn't count as self-limited where a longer dose of the precursor, or of a co-reactant with Al or Zn, was found to raise the deposit steeply, to several layers. All four functionals put every checked deposition from a halide, a carbonyl or RuO4 too far uphill, by about half of its enthalpy's mean size, so a lack of growth, or etching, may be false even where they agree. This model missed our pass mark against published processes (70% of each outcome right, and temperatures within 50 K, better than guessing their median and 75% in order). So did an earlier version, whose cases guided its changes. It ran at its own doses, on flat faces, and is fitted to no case, but wasn't built blind to any. Growth counted, self-limited or not, at any temperature that the paper tried, unless one foreign solid stayed favoured. The figures are rev-vdW-DF2's. Its new cases are too few for a pass. Of 6 processes that grew the metal, it grew it in 3, but all of those are just old cases with one more dose. In 6 that grew an oxide or a nitride, it grew no metal, but nothing else either. For 7 precursors, its temperatures of decomposition were a mean 219 K from the published ones (42% of the absolute temperature; +162 K with its sign), or 120 K (23%; +40 K) if their carbon can become graphite, against 85 K for guessing their median. Many of the published ones are only upper bounds, and one is disputed. On the old cases, which are no test of the changes, it grew the metal in 19 of the 24 that did (RPBE in 4, and rev-vdW-DF2 in 2 if every adsorbate crowds every other), and wrongly in 3 of the 11 that didn't. It was off by 78 K (16%; +58 K) in 18 lowest reported temperatures of growth, against 47 K for guessing, and by 267 K (50%; +255 K) in 8 of decomposition, or 126 K (24%; +37 K) with graphite, against 86 K. Temperatures outside 50 to 650 °C count as those ends, and without graphite 9 of the 15 precursors didn't decompose below 650 °C. Most of the processes that grew the metal burn the ligands of Ru, Rh or Ir, and none confirms the model's growth from a chloride, or of a silicide or an aluminide. The model also missed our pass mark on published processes for Co, Cu, Ni, Pt, W and four nitrides, with no silicide or aluminide among them. They were listed beforehand, but the model was then changed after runs on closely related cycles, and a few weren't calculated. In rev-vdW-DF2 it grew the metal in 13 of 15 that did (7 if every adsorbate crowds every other, and 4 in RPBE), though two of those were only a Cu precursor's own decomposition. The count stayed at 13 until more of nitrogen's steps were added, which made it 14, but that came after these results had been seen, so the gain is no test. It grew the metal in just 2 of 12 more that had been set aside as poorer tests. It grew a conducting nitride in 2 of 10 that did, and only from 450 °C. Of 28 that gave an oxide, another nitride or nothing, it wrongly grew the conductor in 11 (4 with that crowding), and nothing in 14. With O₂ or O₃ as the only co-reactant, all 12 processes of Co, Cu, Ni and W really gave oxides, but it gave the metal in 7. It was off by a mean 122 K (23% of the absolute temperature; +89 K with its sign) in 11 lowest reported temperatures of growth, most of all on the nitrides, against 79 K for guessing their median. In 11 temperatures of decomposition, many only bounds and none on Cu or Ni, it was off by 264 K (51%; +264 K), or 135 K (26%; +84 K) with graphite, against 66 K. Those figures count as 650 °C the 2 that didn't grow below that, and the 7 that didn't decompose (1 with graphite)."], "members": [{"member": "Ir(100)", "note": "With shared crowding, 0 K. The precursor's own deposition leaves 100 K of rev-vdW-DF2's window if its carbon can also become graphite with no barrier. At 300 °C rev-vdW-DF2 favours solid C after Ir(EtCp)(cod), by 0.56 eV an atom; and IrO2 after O3, by 0.43 eV an atom. The model keeps such atoms on top, for another dose to remove, so a real film may be less pure, or that solid. The precursor's carbon has no sink in the model's main runs, so any that stays shuts the face, and limits the growth by assumption. A lack of deposition by the precursor alone, or a window's upper end, is therefore no sign that it's stable. In the other limit, if its carbon can also become graphite with no barrier, which may be too easy, the precursor alone first goes on depositing at 325 °C in rev-vdW-DF2. Only bare C atoms and chains become graphite, so any other fragments can jam the face, and delay that by over 100 K. IrO2 or IrO3 leaves as fast as its vapour pressure in the model allows at 325 to 650 °C in rev-vdW-DF2; 500 to 650 °C in r²SCAN+rVV10; 350 to 650 °C in optB88-vdW. That rate is an upper bound, and the pressure can be several powers of ten off, so any etching, onset or end of growth there is unsure. Up to 400 °C the film is etched as IrO3 in only some functionals (375 to 400 °C in rev-vdW-DF2; 400 °C in optB88-vdW; 50 to 400 °C in RPBE), so that may be their error. At 50 °C that gas's vapour pressure is about 1e-21 Pa in rev-vdW-DF2, 1e-30 Pa in r²SCAN+rVV10, 1e-22 Pa in optB88-vdW and 1e2 Pa in RPBE.", "rev-vdW-DF2": 150.0, "r²SCAN+rVV10": 150.0, "optB88-vdW": 150.0, "RPBE": 0.0}, {"member": "Ir(111)", "note": "With shared crowding, 0 K. The precursor's own deposition leaves 50 K of rev-vdW-DF2's window if its carbon can also become graphite with no barrier. At 350 °C rev-vdW-DF2 favours solid C after Ir(EtCp)(cod), by 0.70 eV an atom; and IrO2 after O3, by 0.95 eV an atom. The model keeps such atoms on top, for another dose to remove, so a real film may be less pure, or that solid. The precursor's carbon has no sink in the model's main runs, so any that stays shuts the face, and limits the growth by assumption. A lack of deposition by the precursor alone, or a window's upper end, is therefore no sign that it's stable. In the other limit, if its carbon can also become graphite with no barrier, which may be too easy, the precursor alone first goes on depositing at 350 °C in rev-vdW-DF2. Only bare C atoms and chains become graphite, so any other fragments can jam the face, and delay that by over 100 K. IrO2 or IrO3 leaves as fast as its vapour pressure in the model allows at 325 to 350 and 425 to 650 °C in rev-vdW-DF2; 500 to 650 °C in r²SCAN+rVV10; 325 to 650 °C in optB88-vdW. That rate is an upper bound, and the pressure can be several powers of ten off, so any etching, onset or end of growth there is unsure. Up to 400 °C the film is etched as IrO3 in only some functionals (400 °C in rev-vdW-DF2; 400 °C in optB88-vdW; 50 to 400 °C in RPBE), so that may be their error. At 50 °C that gas's vapour pressure is about 1e-21 Pa in rev-vdW-DF2, 1e-30 Pa in r²SCAN+rVV10, 1e-22 Pa in optB88-vdW and 1e2 Pa in RPBE. Near or below the simulated amounts of O*, DFT's layers rebuild the face or react, so their saturation is unsure, and a real face may go on reacting.", "rev-vdW-DF2": 100.0, "r²SCAN+rVV10": 75.0, "optB88-vdW": 100.0, "RPBE": 0.0}, {"member": "Ir(211)", "note": "With shared crowding, 0 K. The precursor's own deposition leaves 25 K of rev-vdW-DF2's window if its carbon can also become graphite with no barrier. At 375 °C rev-vdW-DF2 favours solid C after Ir(EtCp)(cod), by 0.73 eV an atom; and IrO2 after O3, by 0.92 eV an atom. The model keeps such atoms on top, for another dose to remove, so a real film may be less pure, or that solid. In the model all sites are alike, and each fragment and top has the best place that was found, so on this face every site can act as the step's edge, and the terraces have no paths of their own. As the precursor lands, a ligand already lets go of much of its hold on the metal, so its binding includes that, and its first barriers aren't those of the whole molecule. Whether a search finds such a form is partly chance, and can make similar precursors' binding differ by over 2 eV. The precursor's carbon has no sink in the model's main runs, so any that stays shuts the face, and limits the growth by assumption. A lack of deposition by the precursor alone, or a window's upper end, is therefore no sign that it's stable. In the other limit, if its carbon can also become graphite with no barrier, which may be too easy, the precursor alone first goes on depositing at 375 °C in rev-vdW-DF2. Only bare C atoms and chains become graphite, so any other fragments can jam the face, and delay that by over 100 K. IrO2 or IrO3 leaves as fast as its vapour pressure in the model allows at 325 and 400 to 650 °C in rev-vdW-DF2; 500 to 650 °C in r²SCAN+rVV10; 325 to 350 and 400 to 650 °C in optB88-vdW; 75 °C in RPBE. That rate is an upper bound, and the pressure can be several powers of ten off, so any etching, onset or end of growth there is unsure. At 150 and 375 °C in r²SCAN+rVV10; 225 °C in optB88-vdW the cycles don't settle, but swing, and their mean is given. Such swings need the model's uniform layer, and may not be real. Up to 400 °C the film is etched as IrO3 in only some functionals (400 °C in rev-vdW-DF2; 400 °C in optB88-vdW; 50 to 400 °C in RPBE), so that may be their error. At 50 °C that gas's vapour pressure is about 1e-21 Pa in rev-vdW-DF2, 1e-30 Pa in r²SCAN+rVV10, 1e-22 Pa in optB88-vdW and 1e2 Pa in RPBE. In rev-vdW-DF2 at 50 to 75, 125 and 175 to 475 °C the cycles leave over 1.5 units of adsorbed oxide on each nm². It's crowded by its footprint, a rough rule on which the growth can depend strongly. Near or below the simulated amounts of O*, DFT's layers rebuild the face or react, so their saturation is unsure, and a real face may go on reacting.", "rev-vdW-DF2": 50.0, "r²SCAN+rVV10": 50.0, "optB88-vdW": 50.0, "RPBE": 0.0}], "agreement": {"margin": 25.0, "all methods but RPBE": {"on_each_member's_sign": {"agree": 3, "disagree": 0}, "on_each_pair's_order": {"agree": 2, "disagree": 0, "too_close_to_tell": 1}}, "all methods": {"on_each_member's_sign": {"agree": 0, "disagree": 0, "too_close_to_tell": 3}, "on_each_pair's_order": {"agree": 0, "disagree": 0, "too_close_to_tell": 3}}, "r²SCAN+rVV10 against rev-vdW-DF2": {"on_each_member's_sign": {"agree": 3, "disagree": 0}, "on_each_pair's_order": {"agree": 2, "disagree": 0, "too_close_to_tell": 1}, "mean_difference": -8.33, "mean_absolute_difference_as_percent_of_the_mean_size": 8.3, "mean_absolute_difference_in_changes_between_members_as_percent_of_their_mean_size": 25.0}, "optB88-vdW against rev-vdW-DF2": {"on_each_member's_sign": {"agree": 3, "disagree": 0}, "on_each_pair's_order": {"agree": 3, "disagree": 0}, "mean_difference": 0.0, "mean_absolute_difference_as_percent_of_the_mean_size": 0.0, "mean_absolute_difference_in_changes_between_members_as_percent_of_their_mean_size": 0.0}, "RPBE against rev-vdW-DF2": {"on_each_member's_sign": {"agree": 0, "disagree": 0, "too_close_to_tell": 3}, "on_each_pair's_order": {"agree": 0, "disagree": 0, "too_close_to_tell": 3}, "mean_difference": -100.0, "mean_absolute_difference_as_percent_of_the_mean_size": 100.0, "mean_absolute_difference_in_changes_between_members_as_percent_of_their_mean_size": 100.0}}}]}